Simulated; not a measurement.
{"formula": "Bi2IrO6", "space_group": "Pc", "property": "Bader charges", "method": {"name": "r²SCAN, with Bader's analysis of the density", "program": "our DFT code", "known_error": "In our tests on over 100 crystals, our DFT code's and VASP's mean charges of an element differed by 0.01 e in the median, and by about 0.3 e at most, in perchlorates, where our DFT code's match a calculation with all the electrons."}, "notes": ["Sites are numbered by element in the order of the structure's list, and are given only where an element's atoms differ by 0.05 e or more.", "A Bader charge is not an oxidation state: in a salt it's usually smaller, and in an alloy it also counts how the atoms share the space.", "Our own script averages the atoms' charges, and gives any maximum of the density on a bond between two like atoms of a non-metal or metalloid to those atoms.", "Electrons between the atoms, as in an electride, count as an atom's unless the density has a maximum there.", "The values leave out spin–orbit coupling.", "The remaining notes are on the crystal's structure and ground state.", "Without a U, r²SCAN can turn an insulating oxide or halide with moments into a metal.", "The magnetic orders were compared without spin–orbit coupling, which is strong on Ir, and can change which is lowest.", "r²SCAN can give a metal moments that are too large, or that the real one lacks, and can choose the wrong order."], "caution": "The crystal's structure or ground state is in some doubt; see the notes after the results.", "structure": {"cell": {"a": 8.784, "b": 5.273, "c": 5.274, "beta": 106.89}, "sites": [["Bi", "2a", 0, 0.2373, 0], ["Bi", "2a", 0.3156, 0.2637, 0.6533], ["Ir", "2a", 0.6539, 0.2494, 0.2641], ["O", "2a", 0.1525, 0.0076, 0.8086], ["O", "2a", 0.1591, 0.4916, 0.3128], ["O", "2a", 0.4325, 0.3274, 0.143], ["O", "2a", 0.602, 0.0487, 0.5361], ["O", "2a", 0.6998, 0.4483, 0.9862], ["O", "2a", 0.8739, 0.1716, 0.3785]], "relaxed_in": "r²SCAN", "starting_structure": "a guess, made by putting other elements into another crystal's structure, and relaxing or resizing it with learned potentials"}, "values": {"mean_charges_e": {"Bi": 2.03, "Ir": 2.27, "O": -1.05}, "charges_of_unlike_sites_e": {"O1": -1.22, "O2": -1.22, "O3": -1.03, "O4": -0.92, "O5": -0.92, "O6": -1.01}, "mean_basin_volumes_Å3": {"Bi": 17.3, "Ir": 10.8, "O": 11.9}}, "ground_state": {"method": "r²SCAN", "program": "our DFT code", "energy_above_hull_meV_per_atom": 16, "magnetic_order": "antiferromagnetic"}, "notes_on_the_results": {"notes": ["The remaining notes are on the crystal's structure and ground state.", "Learned potentials relaxed some other structures of this formula and put them higher, and DFT didn't calculate them, so one may still be lower.", "Spin–orbit coupling takes the ground state's density of states at the Fermi level from 0.07 to 0.17 per eV per atom."]}, "run_times": {"this_property": ["Our DFT code, r²SCAN single point with Bader charges (18 atoms, 400 k-points, spin-polarised): 1.7 min on 16 vCPUs (AMD EPYC)."]}}